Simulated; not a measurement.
{"formula": "Ag2UO2(PO4)2", "space_group": "C2/m", "property": "Bader charges", "method": {"name": "r²SCAN, with Bader's analysis of the density", "program": "our DFT code", "known_error": "In our tests on over 100 crystals, our DFT code's and VASP's mean charges of an element differed by 0.01 e in the median, and by about 0.3 e at most, in perchlorates, where our DFT code's match a calculation with all the electrons."}, "notes": ["Sites are numbered by element in the order of the structure's list, and are given only where an element's atoms differ by 0.05 e or more.", "A Bader charge is not an oxidation state: in a salt it's usually smaller, and in an alloy it also counts how the atoms share the space.", "Our own script averages the atoms' charges, and gives any maximum of the density on a bond between two like atoms of a non-metal or metalloid to those atoms.", "The values leave out spin–orbit coupling.", "The remaining notes are on the crystal's structure and ground state.", "r²SCAN can choose the wrong magnetic order, or give one to a crystal that really has none."], "caution": "The crystal's structure or ground state is in some doubt; see the notes after the results.", "values": {"mean_charges_e": {"Ag": 1.14, "U": 3.15, "P": 3.88, "O": -1.32}, "charges_of_unlike_sites_e": {"O1": -0.93, "O2": -1.35, "O3": -1.35, "O4": -1.48}, "mean_basin_volumes_Å3": {"Ag": 16.2, "U": 15.5, "P": 2.9, "O": 16.1}}, "structure": {"cell": {"a": 14.067, "b": 6.13, "c": 5.293, "beta": 105.11}, "sites": [["Ag", "4e", 0.25, 0.25, 0], ["U", "2c", 0, 0, 0.5], ["P", "4i", 0.3567, 0, 0.5736], ["O", "4i", 0.0849, 0, 0.8186], ["O", "4i", 0.2877, 0, 0.2895], ["O", "4i", 0.2891, 0, 0.7652], ["O", "8j", 0.0838, 0.2901, 0.3833]], "relaxed_in": "r²SCAN", "starting_structure": "a guess, made by putting other elements into another crystal's structure, and relaxing or resizing it with learned potentials"}, "ground_state": {"method": "r²SCAN", "program": "our DFT code", "energy_above_hull_meV_per_atom": 0, "magnetic_order": "antiferromagnetic"}, "notes_on_the_results": {"notes": ["The basins leave out 3% of the cell, where the density is under 0.001 electrons per bohr³.", "The remaining notes are on the crystal's structure and ground state.", "Without a U, the gap in r²SCAN of a compound with moments on an open d shell can be several times too narrow."]}, "run_times": {"this_property": ["Our DFT code, r²SCAN single point with Bader charges (30 atoms, 120 k-points, spin-polarised): 48 s on 16 vCPUs (Intel Xeon)."]}}